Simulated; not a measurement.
{"series": "Single impacts of Ar on β-Si₃N₄(0001) with 6.0 NH₂ and 6.0 NH per nm², along the normal, aimed at a point 0.1 Å from the highest Si atom", "what_changes": "the impact's energy", "about": "These values are gathered from the members' own records, and the series may have further members that aren't given here. A pair of members is compared in the methods that have both. The methods disagree on it if two put it in opposite orders, each by more than any stated margin, and it's otherwise too close to tell if one is within that margin. Signs are counted likewise. A percentage is null where the mean size is within the margin. Agreement between methods doesn't show that they're right.", "quantities": [{"quantity": "the share of its energy that the projectile takes away, in %", "methods_and_checks": ["Each value is from one trajectory of a neutral atom into a slab at rest, by Born–Oppenheimer dynamics in VASP in the functional that is named. It hasn't been checked against measurements. The periodic cells are small, which can change what leaves and the damage. Such cells were tested against much larger ones with Ar, on a learned potential. Where either cell lost an atom off its top, both lost as many in about 70%. The counts of broken bonds differed by 28% of their mean. Bonds are judged by distance."], "members": [{"member": "25 eV", "note": "In r²SCAN: The Ar is reflected, and keeps 3.50 eV (14.0% of its energy). Nothing else leaves within 226 fs. Once relaxed, atoms of the slab that have moved by over 1 Å: 8 H (the deepest began 0.8 Å beneath the host's top), of which 5 took a like atom's place (4 with no change of bonds, as when a group turns). The furthest move is 3.91 Å. Bonds between its remaining atoms that are broken: 2 N–H. New ones: 2 N–H (1.03 to 1.04 Å).", "r²SCAN": 14.0}, {"member": "50 eV", "note": "In r²SCAN: The Ar is reflected, and keeps 3.25 eV (6.5% of its energy). Nothing else leaves within 292 fs. Once relaxed, atoms of the slab that have moved by over 1 Å: 1 Si, 1 N and 7 H (the deepest began 1.4 Å beneath the host's top). The furthest move is 3.85 Å. Bonds between its remaining atoms that are broken: 3 N–H and 1 Si–N. New ones: 3 N–H and 1 Si–N (1.04 to 1.72 Å). Its own record lists a doubt.", "r²SCAN": 6.5}]}, {"quantity": "the projectile's greatest depth beneath the host's highest atom, in Å", "methods_and_checks": ["Each value is from one trajectory of a neutral atom into a slab at rest, by Born–Oppenheimer dynamics in VASP in the functional that is named. It hasn't been checked against measurements."], "members": [{"member": "25 eV", "r²SCAN": 0.12}, {"member": "50 eV", "note": "Its own record lists a doubt.", "r²SCAN": 0.41}]}, {"quantity": "the greatest kinetic energy of any of the slab's atoms, in eV", "methods_and_checks": ["Each value is from one trajectory of a neutral atom into a slab at rest, by Born–Oppenheimer dynamics in VASP in the functional that is named. It hasn't been checked against measurements."], "members": [{"member": "25 eV", "r²SCAN": 4.52}, {"member": "50 eV", "note": "Its own record lists a doubt.", "r²SCAN": 10.0}]}, {"quantity": "the potential energy at the step with the greatest force on the projectile, in eV", "methods_and_checks": ["Single points in VASP on structures from one r²SCAN trajectory for each member, counted from the slab at rest and the projectile far away. All the methods share those structures, and what an impact leaves is partly chance, so their agreement doesn't make a jump between members a trend. No such energy has been checked against a measurement."], "members": [{"member": "25 eV", "r²SCAN": 15.08, "r²SCAN+rVV10": 14.84, "PBEsol": 14.01, "RPBE": 15.76}, {"member": "50 eV", "note": "Its own record lists a doubt.", "r²SCAN": 23.57, "r²SCAN+rVV10": 23.33, "PBEsol": 22.09, "RPBE": 24.15}], "agreement": {"margin": 0.2, "all methods": {"on_each_member's_sign": {"agree": 2, "disagree": 0}, "on_each_pair's_order": {"agree": 1, "disagree": 0}}, "r²SCAN+rVV10 against r²SCAN": {"on_each_member's_sign": {"agree": 2, "disagree": 0}, "on_each_pair's_order": {"agree": 1, "disagree": 0}, "mean_difference": -0.24, "mean_absolute_difference_as_percent_of_the_mean_size": 1.2, "mean_absolute_difference_in_changes_between_members_as_percent_of_their_mean_size": 0.0}, "PBEsol against r²SCAN": {"on_each_member's_sign": {"agree": 2, "disagree": 0}, "on_each_pair's_order": {"agree": 1, "disagree": 0}, "mean_difference": -1.28, "mean_absolute_difference_as_percent_of_the_mean_size": 6.6, "mean_absolute_difference_in_changes_between_members_as_percent_of_their_mean_size": 4.8}, "RPBE against r²SCAN": {"on_each_member's_sign": {"agree": 2, "disagree": 0}, "on_each_pair's_order": {"agree": 1, "disagree": 0}, "mean_difference": 0.63, "mean_absolute_difference_as_percent_of_the_mean_size": 3.3, "mean_absolute_difference_in_changes_between_members_as_percent_of_their_mean_size": 1.2}}}, {"quantity": "the lasting energy of the relaxed slab and of all that left it, in eV", "methods_and_checks": ["Single points in VASP on structures from one r²SCAN trajectory for each member, counted from the slab at rest and the projectile far away. All the methods share those structures, and what an impact leaves is partly chance, so their agreement doesn't make a jump between members a trend. No such energy has been checked against a measurement. The periodic cells are small, which can change what leaves and the damage. Such cells were tested against much larger ones with Ar, on a learned potential. Where either cell lost an atom off its top, both lost as many in about 70%. The counts of broken bonds differed by 28% of their mean. Bonds are judged by distance."], "members": [{"member": "25 eV", "r²SCAN": 1.56, "r²SCAN+rVV10": 1.56, "PBEsol": 1.45, "RPBE": 1.41}, {"member": "50 eV", "note": "Its own record lists a doubt.", "r²SCAN": 5.47, "r²SCAN+rVV10": 5.54, "PBEsol": 5.14, "RPBE": 4.93}], "agreement": {"margin": 0.3, "all methods": {"on_each_member's_sign": {"agree": 2, "disagree": 0}, "on_each_pair's_order": {"agree": 1, "disagree": 0}}, "r²SCAN+rVV10 against r²SCAN": {"on_each_member's_sign": {"agree": 2, "disagree": 0}, "on_each_pair's_order": {"agree": 1, "disagree": 0}, "mean_difference": 0.035, "mean_absolute_difference_as_percent_of_the_mean_size": 1.0, "mean_absolute_difference_in_changes_between_members_as_percent_of_their_mean_size": 1.8}, "PBEsol against r²SCAN": {"on_each_member's_sign": {"agree": 2, "disagree": 0}, "on_each_pair's_order": {"agree": 1, "disagree": 0}, "mean_difference": -0.22, "mean_absolute_difference_as_percent_of_the_mean_size": 6.3, "mean_absolute_difference_in_changes_between_members_as_percent_of_their_mean_size": 5.6}, "RPBE against r²SCAN": {"on_each_member's_sign": {"agree": 2, "disagree": 0}, "on_each_pair's_order": {"agree": 1, "disagree": 0}, "mean_difference": -0.345, "mean_absolute_difference_as_percent_of_the_mean_size": 9.8, "mean_absolute_difference_in_changes_between_members_as_percent_of_their_mean_size": 10.0}}}]}